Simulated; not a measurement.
{"material": "P6₃mc CdSe(11-20) on Cmcm BaZnOS(011)", "family": "junctions of semiconductors and insulators", "design": {"substrate": "BaZnOS", "film": "CdSe", "fit": 1}, "method": "One abrupt interface between two stoichiometric slabs in vacuum, at 0 K, with the film strained to the substrate. Indices are on the axes of each space group's standard setting. Each crystal was relaxed beforehand in r²SCAN+rVV10 in VASP. The learned potential PET-MAD ranked its faces and endings, and with D3 chose the arrangement, and but for magnetic metals and some other magnets set the film's thinning and inner displacements and each slab's far face, which DFT holds as they are. r²SCAN+rVV10 in our DFT code (PAW, 480 eV, dipole correction) relaxed up to 6 Å on each side of the interface, and the same atoms of each slab alone, for up to three pairs of endings. The values are those of the pair with the highest work of separation less the cost of its two cuts, which is the potential's less what the bare slabs gain in DFT. Band edges are those of the unstrained bulk crystals in HSE06, plus any spin–orbit shift from r²SCAN in VASP, lined up by the atoms' potentials in each slab's middle, and followed to the interface along any field there.", "check_against_measurements": {"summary": "The valence offsets were compared with published measurements on 103 pairs, whatever face was measured, and the conduction offsets on 40, many of them derived from measured gaps. They were 0.91 and 0.93 eV off (root mean square). Half of the valence offsets were within 0.38 eV, but 19 missed by over 1 eV, and the worst by 3.9 eV. Sorted afterwards, those with a face that is said to be made neutral by a partly filled plane, or with a warning of a field, did no better than predicting no change, and those with a gap of over 6 eV were about 1.2 eV off. The work and the dipole are unchecked. About a fifth of the library was added after this comparison: most of its magnets, ordered alloys and semimetals, every crystal of over 24 atoms, and those with Pr, Nd or a noble gas.", "properties": {"valence offset": {"bar": "missed, with a mean error in a change of 0.92 eV, against a bar of 0.35 and 1.76 for predicting no change", "least_change_taken_as_resolved": "0.95 eV"}, "conduction offset": {"bar": "missed, with a mean error in a change of 0.70 eV, against a bar of 0.35 and 1.42 for predicting no change", "least_change_taken_as_resolved": "0.95 eV"}}}, "known_limit": "Our DFT code often warns that a k-mesh, which is shifted off Γ, lacks the crystal's symmetry. For 107 bulk crystals with that warning, the HSE06 gaps were within 0.1 eV of VASP's. Its effect on the slabs is untested.", "warnings": ["Nothing tests how far the two crystals would react in time, or whether this interface could be grown. Other faces, endings or oxygen contents can give very different values."], "caution": "Some of these results are doubtful; see the notes after them.", "substrate": {"formula": "BaZnOS", "space_group": "Cmcm", "lattice_lengths_A": [3.932, 12.838, 6.094], "face": "(011)", "cells_in_the_ending": 1, "outer_planes_before_relaxing": "BaZn, S at 0.5 Å, O₂ at 0.8 Å, S at 1.1 Å", "on_the_relaxed_bare_face": "each element's outermost atom lies at a depth of 0.0 Å for S, 0.1 Å for Zn, 0.2 Å for Ba and 0.7 Å for O", "hse06_gap_eV": 3.38, "r2scan_rvv10_gap_without_spin_orbit_coupling_eV": 2.62, "spin_orbit_coupling_included": true, "bare_ionisation_energy_eV": 4.92, "bare_electron_affinity_eV": 1.54}, "film": {"formula": "CdSe", "space_group": "P6_3mc", "lattice_lengths_A": [4.328, 4.328, 7.049], "face": "(11-20)", "cells_in_the_ending": 1, "outer_planes_before_relaxing": "Cd₂Se₂, Cd₂Se₂ at 2.2 Å", "on_the_relaxed_bare_face": "each element's outermost atom lies at a depth of 0.0 Å for Se and 0.7 Å for Cd", "note": "The lattice lengths are the unstrained crystal's, and the bare levels the strained film's.", "hse06_gap_eV": 1.46, "r2scan_rvv10_gap_without_spin_orbit_coupling_eV": 1.08, "spin_orbit_coupling_included": true, "bare_ionisation_energy_eV": 6.19, "bare_electron_affinity_eV": 4.74}, "fit": "2 cells of CdSe(11-20) on 2 of BaZnOS(011), with [1-100] along [100], in 111.8 Å² and 200 atoms; the film is strained by +4.9% and +0.8% in the plane and −2.8% along its normal", "values": {"valence_offset_eV": 0.04, "conduction_offset_eV": -1.88, "work_of_separation_J_per_m2": 0.45, "shortest_distance_across_A": 2.23, "interface_dipole_eV": 1.31, "alignment": "between types I and II, as the two valence edges are nearly level"}, "standard_errors": {}, "definitions": {"valence_offset_eV": "The film's valence edge less the substrate's.", "conduction_offset_eV": "The film's conduction edge less the substrate's.", "work_of_separation_J_per_m2": "The energy to part the interface into two relaxed slabs, with the film still strained.", "shortest_distance_across_A": "The shortest distance between an atom of the substrate and one of the film.", "interface_dipole_eV": "How far joining raises the film's levels against the substrate's, from where a common vacuum level puts them."}, "search": ["the learned potential PET-MAD, with D3's dispersion, relaxed 32 placings, and has a work of separation of 0.49 J/m² for this one", "BaZnOS ends, before relaxing and in one cell of its face, in BaZn, S at 0.5 Å, O₂ at 0.8 Å, S at 1.1 Å", "CdSe ends, before relaxing and in one cell of its face, in Cd₂Se₂, Cd₂Se₂ at 2.2 Å"], "other_endings": [], "bonding": "shortest distance across 2.23 Å (Cd–O, the film's atom first); contacts within 1.17 times their covalent radii and 0.7 Å of both atoms' shortest: Cd–O 0.9 per nm² at 2.23 Å, Se–Zn 0.9 per nm² at 2.49 Å, Cd–S 1.8 per nm² at 2.67–2.74 Å, Se–Ba 3.6 per nm² at 3.22–3.71 Å, Cd–Ba 0.9 per nm² at 3.94 Å", "structure": {"cell_A": [[7.864, 0.0, 0.0], [0.0, 14.211, 0.0], [0.0, 0.0, 56.0]], "symbols": "Zn Ba S O O S Ba Zn Zn Ba S O O S Ba Zn Zn Ba S O O S Ba Zn Zn Ba S O O S Ba Zn Zn Ba S O O S Ba Zn Zn Ba S O O S Ba Zn Zn Ba S O O S Ba Zn Zn Ba S O O S Ba Zn Zn Ba S O O S Ba Zn Zn Ba S O O S Ba Zn Zn Ba S O O S Ba Zn Zn Ba S O O S Ba Zn Zn Ba S O O S Ba Zn Zn Ba S O O S Ba Zn Cd Cd Se Se Cd Cd Se Se Cd Cd Se Se Cd Cd Se Se Cd Cd Se Se Cd Cd Se Se Cd Cd Se Se Cd Cd Se Se Cd Cd Se Se Cd Cd Se Se Cd Cd Se Se Cd Cd Se Se Cd Cd Se Se Cd Cd Se Se Cd Cd Se Se Cd Cd Se Se Cd Cd Se Se Cd Cd Se Se Cd Cd Se Se Cd Cd Se Se Cd Cd Se Se Cd Cd Se Se", "substrate_atoms": 112, "positions_from_the_learned_potential_A": [[3.93, 4.5, 7.51], [3.93, 11.6, 7.58], [1.97, 3.31, 7.44], [1.96, 13.23, 8.06], [0.0, 6.12, 8.41], [1.97, 9.2, 8.22], [0.0, 1.1, 8.78], [0.0, 8.02, 8.75], [1.96, 12.95, 10.0], [1.97, 5.76, 10.04], [7.86, 11.87, 10.59], [7.86, 7.76, 10.8], [1.96, 0.55, 10.74], [7.86, 3.39, 11.05], [1.97, 9.51, 11.54], [1.97, 2.34, 11.62], [3.93, 7.19, 12.71], [3.93, 14.2, 12.75], [1.97, 6.09, 13.23], [1.97, 1.88, 13.54], [0.0, 8.98, 13.54], [1.97, 11.88, 13.85], [0.0, 3.77, 14.33], [0.0, 10.78, 14.38], [1.97, 1.39, 15.46], [1.97, 8.4, 15.51], [0.0, 0.29, 15.98], [0.0, 10.29, 16.29], [1.97, 3.18, 16.29], [0.0, 6.08, 16.6], [1.97, 12.18, 17.08], [1.97, 4.98, 17.13], [3.93, 9.8, 18.21], [3.93, 2.6, 18.26], [1.97, 8.7, 18.73], [1.97, 4.49, 19.05], [0.0, 11.6, 19.05], [1.97, 0.28, 19.36], [0.0, 6.38, 19.83], [0.0, 13.39, 19.88], [1.98, 4.02, 20.98], [1.96, 11.06, 21.05], [0.0, 2.95, 21.49], [0.01, 12.83, 21.76], [1.95, 5.83, 21.75], [7.85, 8.72, 21.94], [1.96, 0.59, 22.58], [1.97, 7.63, 22.53], [3.93, 12.48, 23.83], [3.97, 5.36, 23.88], [1.95, 11.36, 24.34], [1.95, 7.23, 24.42], [0.02, 0.16, 24.13], [1.97, 3.05, 24.87], [7.8, 8.91, 25.02], [0.05, 1.51, 25.44], [0.0, 4.5, 7.51], [0.0, 11.6, 7.58], [5.9, 3.31, 7.44], [5.9, 13.23, 8.06], [3.93, 6.12, 8.41], [5.9, 9.2, 8.22], [3.93, 1.1, 8.78], [3.93, 8.02, 8.75], [5.9, 12.95, 10.0], [5.9, 5.76, 10.04], [3.93, 11.87, 10.59], [3.93, 7.76, 10.8], [5.89, 0.55, 10.74], [3.93, 3.39, 11.05], [5.9, 9.51, 11.54], [5.9, 2.34, 11.62], [7.86, 7.19, 12.71], [7.86, 14.2, 12.75], [5.9, 6.09, 13.23], [5.9, 1.88, 13.54], [3.93, 8.98, 13.54], [5.9, 11.88, 13.85], [3.93, 3.77, 14.33], [3.93, 10.78, 14.38], [5.9, 1.39, 15.46], [5.9, 8.4, 15.51], [3.93, 0.29, 15.98], [3.93, 10.29, 16.29], [5.9, 3.18, 16.29], [3.93, 6.08, 16.6], [5.9, 12.18, 17.08], [5.9, 4.98, 17.13], [7.86, 9.8, 18.21], [7.86, 2.6, 18.26], [5.9, 8.7, 18.73], [5.9, 4.49, 19.05], [3.93, 11.6, 19.05], [5.9, 0.28, 19.36], [3.93, 6.38, 19.83], [3.93, 13.39, 19.88], [5.9, 4.03, 20.98], [5.9, 11.06, 21.03], [3.94, 2.96, 21.56], [3.91, 12.94, 21.85], [5.91, 5.83, 21.8], [3.92, 8.74, 21.99], [5.93, 0.59, 22.6], [5.88, 7.65, 22.56], [7.86, 12.48, 23.8], [0.02, 5.3, 23.76], [5.89, 11.34, 24.24], [5.87, 7.28, 24.48], [3.87, 0.13, 24.66], [6.06, 2.92, 25.06], [3.85, 8.91, 25.15], [4.02, 2.01, 25.03], [3.5, 14.03, 47.87], [1.75, 10.47, 47.86], [3.96, 11.59, 48.56], [1.28, 8.04, 48.56], [0.0, 0.11, 46.42], [5.25, 10.77, 46.42], [7.81, 11.63, 46.34], [5.3, 8.08, 46.34], [3.92, 0.12, 44.21], [1.33, 10.78, 44.21], [3.87, 11.65, 44.27], [1.37, 8.1, 44.27], [7.85, 0.15, 42.15], [5.25, 10.81, 42.15], [7.8, 11.69, 42.15], [5.3, 8.13, 42.15], [3.92, 0.15, 40.05], [1.32, 10.81, 40.05], [3.87, 11.69, 40.05], [1.37, 8.13, 40.05], [7.85, 0.15, 37.95], [5.25, 10.81, 37.95], [7.8, 11.69, 37.95], [5.3, 8.13, 37.95], [3.92, 0.15, 35.85], [1.32, 10.81, 35.85], [3.87, 11.69, 35.85], [1.37, 8.13, 35.85], [7.85, 0.15, 33.74], [5.25, 10.81, 33.74], [7.8, 11.69, 33.74], [5.3, 8.13, 33.74], [3.95, 0.28, 31.53], [1.39, 10.76, 31.77], [3.85, 11.78, 31.7], [1.44, 8.08, 31.68], [7.62, 0.25, 29.65], [5.3, 10.9, 29.69], [7.8, 11.77, 29.73], [5.42, 8.21, 29.74], [3.45, 13.86, 26.81], [1.8, 10.76, 28.3], [4.1, 11.42, 27.42], [1.44, 8.22, 27.75], [3.5, 6.93, 47.87], [1.75, 3.37, 47.86], [3.96, 4.49, 48.56], [1.28, 0.93, 48.56], [0.0, 7.21, 46.42], [5.25, 3.66, 46.42], [7.81, 4.52, 46.34], [5.3, 0.97, 46.34], [3.92, 7.22, 44.21], [1.33, 3.67, 44.21], [3.87, 4.55, 44.27], [1.37, 1.0, 44.27], [7.85, 7.26, 42.15], [5.25, 3.7, 42.15], [7.8, 4.58, 42.15], [5.3, 1.03, 42.15], [3.92, 7.26, 40.05], [1.32, 3.7, 40.05], [3.87, 4.58, 40.05], [1.37, 1.03, 40.05], [7.85, 7.26, 37.95], [5.25, 3.7, 37.95], [7.8, 4.58, 37.95], [5.3, 1.03, 37.95], [3.92, 7.26, 35.85], [1.32, 3.7, 35.85], [3.87, 4.58, 35.85], [1.37, 1.03, 35.85], [7.85, 7.26, 33.74], [5.25, 3.7, 33.74], [7.8, 4.58, 33.74], [5.3, 1.03, 33.74], [3.95, 7.12, 31.77], [1.32, 3.7, 31.63], [3.92, 4.48, 31.54], [1.34, 1.04, 31.64], [7.83, 7.08, 29.68], [5.35, 3.53, 29.39], [0.04, 4.46, 29.38], [5.09, 0.89, 29.19], [3.56, 6.95, 28.49], [1.8, 3.47, 27.56], [4.08, 4.74, 27.4], [1.21, 0.88, 27.52]], "relaxed_positions_A": [[3.93, 4.5, 7.51], [3.93, 11.6, 7.58], [1.97, 3.31, 7.44], [1.96, 13.23, 8.06], [0.0, 6.12, 8.41], [1.97, 9.2, 8.22], [0.0, 1.1, 8.78], [0.0, 8.02, 8.75], [1.96, 12.95, 10.0], [1.97, 5.76, 10.04], [7.86, 11.87, 10.59], [7.86, 7.76, 10.8], [1.96, 0.55, 10.74], [7.86, 3.39, 11.05], [1.97, 9.51, 11.54], [1.97, 2.34, 11.62], [3.93, 7.19, 12.71], [3.93, 14.2, 12.75], [1.97, 6.09, 13.23], [1.97, 1.88, 13.54], [0.0, 8.98, 13.54], [1.97, 11.88, 13.85], [0.0, 3.77, 14.33], [0.0, 10.78, 14.38], [1.97, 1.39, 15.46], [1.97, 8.4, 15.51], [0.0, 0.29, 15.98], [0.0, 10.29, 16.29], [1.97, 3.18, 16.29], [0.0, 6.08, 16.6], [1.97, 12.18, 17.08], [1.97, 4.98, 17.13], [3.93, 9.8, 18.21], [3.93, 2.6, 18.26], [1.97, 8.7, 18.73], [1.97, 4.49, 19.05], [0.0, 11.6, 19.05], [1.97, 0.28, 19.36], [0.0, 6.38, 19.83], [0.0, 13.39, 19.88], [1.97, 4.03, 20.97], [1.95, 11.05, 21.01], [-0.0, 2.96, 21.51], [0.02, 12.81, 21.76], [1.96, 5.82, 21.78], [7.86, 8.73, 21.99], [1.94, 0.61, 22.54], [1.97, 7.62, 22.55], [3.99, 12.45, 23.71], [3.96, 5.33, 23.87], [1.95, 11.5, 24.5], [1.95, 7.23, 24.44], [0.01, 0.18, 24.13], [1.96, 3.04, 24.95], [7.79, 8.89, 25.06], [-0.02, 1.52, 25.44], [0.0, 4.5, 7.51], [0.0, 11.6, 7.58], [5.9, 3.31, 7.44], [5.9, 13.23, 8.06], [3.93, 6.12, 8.41], [5.9, 9.2, 8.22], [3.93, 1.1, 8.78], [3.93, 8.02, 8.75], [5.9, 12.95, 10.0], [5.9, 5.76, 10.04], [3.93, 11.87, 10.59], [3.93, 7.76, 10.8], [5.89, 0.55, 10.74], [3.93, 3.39, 11.05], [5.9, 9.51, 11.54], [5.9, 2.34, 11.62], [7.86, 7.19, 12.71], [7.86, 14.2, 12.75], [5.9, 6.09, 13.23], [5.9, 1.88, 13.54], [3.93, 8.98, 13.54], [5.9, 11.88, 13.85], [3.93, 3.77, 14.33], [3.93, 10.78, 14.38], [5.9, 1.39, 15.46], [5.9, 8.4, 15.51], [3.93, 0.29, 15.98], [3.93, 10.29, 16.29], [5.9, 3.18, 16.29], [3.93, 6.08, 16.6], [5.9, 12.18, 17.08], [5.9, 4.98, 17.13], [7.86, 9.8, 18.21], [7.86, 2.6, 18.26], [5.9, 8.7, 18.73], [5.9, 4.49, 19.05], [3.93, 11.6, 19.05], [5.9, 0.28, 19.36], [3.93, 6.38, 19.83], [3.93, 13.39, 19.88], [5.89, 4.04, 20.97], [5.91, 11.04, 21.0], [3.94, 2.98, 21.57], [3.91, 12.9, 21.81], [5.9, 5.83, 21.82], [3.92, 8.76, 22.03], [5.91, 0.62, 22.58], [5.88, 7.65, 22.58], [7.82, 12.5, 23.76], [0.0, 5.29, 23.76], [5.91, 11.33, 24.26], [5.86, 7.28, 24.5], [3.79, 0.12, 24.51], [6.01, 2.91, 25.09], [3.86, 8.88, 25.18], [4.0, 1.93, 25.07], [3.56, 14.05, 47.96], [1.8, 10.49, 47.95], [4.02, 11.61, 48.65], [1.34, 8.05, 48.65], [0.06, 0.12, 46.51], [5.3, 10.79, 46.51], [7.86, 11.65, 46.43], [5.36, 8.1, 46.43], [3.98, 0.14, 44.3], [1.39, 10.79, 44.3], [3.93, 11.67, 44.36], [1.43, 8.12, 44.36], [7.91, 0.17, 42.24], [5.31, 10.83, 42.24], [7.86, 11.7, 42.24], [5.36, 8.15, 42.24], [3.98, 0.17, 40.14], [1.38, 10.83, 40.14], [3.93, 11.7, 40.14], [1.43, 8.15, 40.14], [7.91, 0.17, 38.04], [5.31, 10.83, 38.04], [7.86, 11.7, 38.04], [5.36, 8.15, 38.04], [3.98, 0.17, 35.94], [1.38, 10.83, 35.94], [3.93, 11.7, 35.94], [1.43, 8.15, 35.94], [7.91, 0.17, 33.83], [5.31, 10.83, 33.83], [7.86, 11.7, 33.83], [5.36, 8.15, 33.83], [4.01, 0.28, 31.63], [1.4, 10.76, 31.82], [3.88, 11.77, 31.81], [1.47, 8.09, 31.75], [7.68, 0.25, 29.77], [5.3, 10.94, 29.75], [7.83, 11.75, 29.79], [5.45, 8.23, 29.78], [2.77, 13.42, 26.28], [1.86, 10.7, 28.4], [4.11, 11.44, 27.48], [1.45, 8.18, 27.8], [3.56, 6.94, 47.96], [1.8, 3.38, 47.95], [4.02, 4.5, 48.65], [1.34, 0.95, 48.65], [0.06, 7.23, 46.51], [5.3, 3.68, 46.51], [7.86, 4.54, 46.43], [5.36, 0.99, 46.43], [3.98, 7.24, 44.3], [1.39, 3.69, 44.3], [3.93, 4.57, 44.36], [1.43, 1.01, 44.36], [7.91, 7.27, 42.24], [5.31, 3.72, 42.24], [7.86, 4.6, 42.24], [5.36, 1.04, 42.24], [3.98, 7.27, 40.14], [1.38, 3.72, 40.14], [3.93, 4.6, 40.14], [1.43, 1.04, 40.14], [7.91, 7.27, 38.04], [5.31, 3.72, 38.04], [7.86, 4.6, 38.04], [5.36, 1.04, 38.04], [3.98, 7.27, 35.94], [1.38, 3.72, 35.94], [3.93, 4.6, 35.94], [1.43, 1.04, 35.94], [7.91, 7.27, 33.83], [5.31, 3.72, 33.83], [7.86, 4.6, 33.83], [5.36, 1.04, 33.83], [4.01, 7.17, 31.83], [1.38, 3.72, 31.7], [3.98, 4.52, 31.66], [1.42, 1.06, 31.74], [7.85, 7.07, 29.74], [5.43, 3.53, 29.54], [0.13, 4.45, 29.44], [5.19, 0.93, 29.39], [3.57, 6.91, 28.58], [1.89, 3.4, 27.6], [4.15, 4.71, 27.52], [1.13, 0.83, 27.54]], "largest_force_eV_per_A": 0.029}, "notes_on_the_results": {"warnings": ["The joined cell has rearranged, moving an atom of Cd in CdSe by 2.0 Å, and another search could end elsewhere."]}, "run_times": ["structure search with the learned potential PET-MAD and D3 (200 atoms): 250 s on 16 vCPUs (AMD EPYC).", "r²SCAN+rVV10 potentials and edges of a bulk crystal in our DFT code, 2 runs (4 to 8 atoms): 6 to 7 s each on 16 vCPUs (AMD EPYC, Intel Xeon).", "HSE06 band edges of a bulk crystal in our DFT code, 2 runs (4 to 8 atoms): 10 to 26 s each on 16 vCPUs (AMD EPYC, Intel Xeon).", "r²SCAN+rVV10 relaxation of a slab in our DFT code, 3 runs (88 to 200 atoms): 81 to 952 s each on 16 vCPUs (AMD EPYC, Intel Xeon).", "r²SCAN+rVV10 single point of a slab in our DFT code (200 atoms): 268 s on 60 vCPUs (Intel Xeon).", "r²SCAN+rVV10 single point of a slab in our DFT code, 2 runs (88 to 112 atoms): 153 to 178 s each on 16 vCPUs (Intel Xeon)."]}